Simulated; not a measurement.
{"formula": "RaCeAgSe3", "space_group": "Cmcm", "property": "Bader charges", "method": {"name": "r²SCAN+rVV10, with Bader's analysis of the density", "program": "our DFT code", "known_error": "In our tests on over 100 crystals, our DFT code's and VASP's mean charges of an element differed by 0.01 e in the median, and by about 0.3 e at most, in perchlorates, where our DFT code's match a calculation with all the electrons."}, "notes": ["Sites are numbered by element in the order of the structure's list, and are given only where an element's atoms differ by 0.05 e or more.", "A Bader charge is not an oxidation state: in a salt it's usually smaller, and in an alloy it also counts how the atoms share the space.", "Our own script averages the atoms' charges, and gives any maximum of the density on a bond between two like atoms of a non-metal or metalloid to those atoms.", "The values leave out spin–orbit coupling.", "The remaining notes are on the crystal's structure and ground state.", "Nearly all the compounds of Ra from which the hull is built are copies of like elements' compounds, so a missing competing phase is likelier than usual.", "r²SCAN leaves the 4f electron of trivalent Ce at the Fermi level, which can make an insulator a metal. A partly filled 4f shell has several states in r²SCAN, and a calculation can end in one that is up to 0.1 eV per atom above the lowest.", "r²SCAN+rVV10 can choose the wrong magnetic order, or give one to a crystal that really has none."], "caution": "The crystal's structure or ground state is in some doubt; see the notes after the results.", "values": {"mean_charges_e": {"Ag": 0.13, "Ra": 1.5, "Ce": 1.79, "Se": -1.14}, "charges_of_unlike_sites_e": {"Se1": -1.1, "Se2": -1.17}, "mean_basin_volumes_Å3": {"Ag": 20.9, "Ra": 31.2, "Ce": 20.9, "Se": 33.9}}, "structure": {"cell": {"a": 4.397, "b": 14.412, "c": 11.019}, "sites": [["Ag", "4c", 0, 0.469, 0.25], ["Ra", "4c", 0, 0.7484, 0.25], ["Ce", "4a", 0, 0, 0], ["Se", "4c", 0, 0.0755, 0.25], ["Se", "8f", 0, 0.363, 0.0552]], "relaxed_in": "r²SCAN+rVV10", "starting_structure": "a guess, made by putting other elements into another crystal's structure, with its cell estimated from like compounds, by learned potentials and a fit to DFT's volumes"}, "ground_state": {"method": "r²SCAN+rVV10", "program": "our DFT code", "energy_above_hull_meV_per_atom": 0, "magnetic_order": "antiferromagnetic", "kind_of_order_is_decided_in_this_method": false}, "notes_on_the_results": {"notes": ["The remaining notes are on the crystal's structure and ground state.", "The magnetic order is undecided, since the states that were compared may fill their orbitals differently.", "Beside the open 4f shell of trivalent Ce, the gap in r²SCAN+rVV10 usually opens at the 4f levels, and one of this size was typically a third of HSE06's in our tests."]}, "run_times": {"this_property": ["Our DFT code, r²SCAN+rVV10 single point with Bader charges (24 atoms, 60 k-points, spin-polarised): 4.7 min on 16 vCPUs (AMD EPYC)."]}}